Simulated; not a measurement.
{"formula": "Ta12P7", "space_group": "P-6", "property": "orbital make-up of the electronic states", "method": {"name": "r²SCAN, with Löwdin's projections of the states", "program": "our DFT code", "known_error": "In our tests on 61 crystals, our DFT code and VASP agreed within 0.05 eV on a centre and 1 point on a share nine times in ten, but another choice of orbitals often changes a share by 10 to 60% of itself, and typically moves a centre by 0.1 eV, or by 0.3 for an early metal's d and 0.7 for a metal's p."}, "notes": ["Our DFT code projects the states on free atoms' orbitals, made orthogonal by Löwdin's method, and our own script averages over energy, so counts and shares are approximate.", "A shell's centre is the mean energy of the middle 80% of its filled states, over all its element's atoms, and its marks are the means around their 10% and 90% points. Its count includes its share of the bonds, so a formally empty shell has one too.", "Energies are from the Fermi level, and states are counted down to −17 eV. A shell may have gaps between its marks, so its centre is a mean and needn't be a level. Weight in a distant band can pull a mark far out, and the centre too.", "Densities of states are of both spins, and are converged to about 5%, except beside narrow peaks and in dips. Those at the Fermi level are averaged over about 0.1 eV, so beside a steep edge they take in its tail.", "The rest of the states lies in shells that aren't named, such as most elements' outer s, or in no orbital, as between the atoms. Most metals' empty p shells aren't projected on, so their neighbours' counts and shares take in part of that weight.", "These states are calculated without spin–orbit coupling, which would split Ta 5d."], "values": {"filled_shells": {"Ta 5d": {"electrons_per_atom": 4.2, "centre_eV": -3.25, "lower_mark_eV": -7.8, "upper_mark_eV": -0.8}, "P 3p": {"electrons_per_atom": 3.5, "centre_eV": -5.47, "lower_mark_eV": -7.5, "upper_mark_eV": -3.0}}, "states_at_the_fermi_level_per_eV_per_atom": 0.31, "mean_states_per_eV_per_atom_in_ranges_from_the_fermi_level": {"−1.5 to 0 eV": 0.43, "−0.3 to 0 eV": 0.33, "0 to 0.3 eV": 0.3, "0 to 1.5 eV": 0.52}, "shares_at_the_fermi_level_percent": {"Ta 5d": 81, "P 3p": 10, "the rest": 9}, "states_at_the_fermi_level_per_eV_per_atom_of_its_element": {"Ta 5d": 0.4, "P 3p": 0.085}}, "structure": {"cell": {"a": 9.978, "c": 3.411}, "sites": [["Ta", "3j", 0.0146, 0.2668, 0], ["Ta", "3j", 0.1313, 0.6296, 0], ["Ta", "3k", 0.2005, 0.1946, 0.5], ["Ta", "3k", 0.5209, 0.1384, 0.5], ["P", "1a", 0, 0, 0], ["P", "3j", 0.4383, 0.281, 0], ["P", "3k", 0.1701, 0.4665, 0.5]], "relaxed_in": "r²SCAN", "starting_structure": "a guess, made by putting other elements into another crystal's structure, and relaxing or resizing it with learned potentials"}, "ground_state": {"method": "r²SCAN", "program": "our DFT code", "energy_above_hull_meV_per_atom": 47, "magnetic_order": "none"}, "notes_on_the_results": {"notes": ["Within 1.5 eV of the Fermi level the density of states, per eV and atom and averaged over about 0.1 eV, is highest (0.70) at +0.75 eV. Within 1.5 eV of the Fermi level it is lowest (0.29) at +0.10 eV."]}, "run_times": {"this_property": ["Our DFT code, r²SCAN single point with density of states (19 atoms, 160 k-points, 1,216-point k-mesh for the density of states): 96 s on 16 vCPUs (Intel Xeon)."]}}